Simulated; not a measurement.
{"reaction": "NiCp2 + HCl → NiCpCl + CpH", "what": "Protolysis in the gas: the Cl of HCl takes the place of Cp on Ni, and that leaves with its H.", "abbreviations": {"CpH": "cyclopentadiene, C5H6", "Cp": "cyclopentadienyl, C5H5"}, "about": "One reaction of two uncharged molecules in the gas. The first is a precursor for atomic layer or chemical vapour deposition, a fragment of one or the product of its earlier exchanges, and the other a co-reactant, etchant, by-product or radical that it may meet. Such reactions run where doses overlap, and are only analogues of those on a surface. The reaction was listed by rule, so the same pair may react faster in another way, and its molecules may never have been made. Each is taken as a monomer, though some, such as BH3 and many of Al's, dimerise. Formulas show which atoms are joined, and no multiple bonds.", "method": {"program": "PySCF 2.15.1, in Gaussian basis sets with density fitting. Elements beyond Kr have scalar-relativistic core potentials, and lighter ones no relativity.", "search": "The learned potential OrbMol-v2 searched each molecule's shapes, conformers and spins. It sought the path from random guesses with the bonds half made, and by drawing the free molecules together, and followed each saddle down on both sides. Isomers of one complex are taken to interconvert freely.", "structures": "The lowest few forms of each molecule and the lowest path's saddles were relaxed in ωB97X-D3(BJ), in def2-TZVP with def2-SVP on C and H. So were that path's intermediates, and the reactants' complex and the deepest one where the potential binds them by over 34 kJ/mol, in one whole spin. That functional also gave the harmonic vibrations (by finite differences), the dipoles, the Mayer bond orders and the Hirshfeld charges, whose free atoms are spherical, spin-restricted Hartree–Fock ones.", "energies": "Single points on those structures in def2-TZVPD, with no counterpoise correction. ωB97M-V is the main method, and each molecule has the spin that is lowest in it. Open shells are unrestricted, and so is a singlet saddle, pair's complex or molecule with a partly filled d shell, where ωB97X-D3(BJ) finds that lower. Those states were tested for stability only in that functional, from which the others start. The d⁰ molecules of Cr, Ru and Os were tested too, unless a doubt says otherwise, but are taken as open shells only where all four functionals prefer that by 8 kJ/mol or more, since exact exchange favours it. Other singlet molecules are restricted and untested. r²SCAN has no exact exchange, and usually puts barriers too low. Spin–orbit coupling is left out, but for the levels of free O, OH and halogen atoms, which are from separate first-order PBE0 runs in our DFT code.", "thermal_terms": "Ideal gases at 1 bar, of rigid rotors with unscaled harmonic vibrations, each in one conformer. The entropy of modes under about 100 cm⁻¹ is damped by Grimme's formula. All the methods share these terms.", "rates": "Transition-state theory from the free reactants over each saddle, with Eckart's tunnelling. That is in series with their meeting, as hard spheres 5 Å across, and with the products' parting, by detailed balance with such a meeting (or for a single product, with its falling apart at kT/h). They're forward rates, in the limit of high pressure, with any complex in a steady state. An error of 10 kJ/mol changes one eightfold at 300 °C. The shared entropies' error can be tenfold too, and isn't in the spread."}, "known_errors": ["Against measurements on small molecules, ωB97M-V missed three of our five marks. Its reaction enthalpies are off by 7 kJ/mol on average (8%) in 27 cases with no transition metal, which passed, and by 20 (24%) in 14 with one, which missed. Its 16 rates of abstraction are off threefold on average, which passed. Its 12 other rates are off twentyfold, and their changes between like cases by 106%, which missed. The worst are its only two of transition metals: Ti(NMe2)4 with NH3 is ten million times too slow, for no known reason, and Fe(CO)4 with H2, which changes spin, 20,000 times too fast. Its 20 activation energies are off by 7 kJ/mol (42%), which missed. In that order CCSD(T), which lacks that Ti case, is off by 6%, 16%, elevenfold, eightfold and 21%. Four more cases have no calculated rate. Nearly all the rates are of silanes and germanes, and none is of Mo, W, Ru, Rh or Ir, nor of an exchange between centres, a silylation, an addition to an oxo or a transfer of O.", "In 47 random cases with a rate, most of them small, a separate search from other random starts gave one over ten times higher in 1 (2%), by 300,000 times, and over ten times lower in 2.", "DFT refines only the potential's lowest saddle for a stage, unless that fails. "], "molecules": {"NiCp2": {"spin": "triplet", "other_spins_over_it_kJ_mol": {"singlet, as one determinant that mixes spins (⟨S²⟩ is 1.01 in ωB97M-V), so the pure spin's gap can be twice this": {"ωB97M-V": 43.0, "PW6B95-D3(BJ)": 38.5, "PBE0-D3(BJ)": 39.2, "r²SCAN-D4": 33.5}}, "reacting_bonds": ["Ni–C 2.19 Å, order 0.37; summed over that group's 5 donor atoms, 1.87"], "charges_e": ["Ni +0.23"], "dipole_D": 0.0, "symmetry_number": 10}, "HCl": {"spin": "singlet", "reacting_bonds": ["H–Cl 1.28 Å, order 0.99"], "dipole_D": 1.26, "symmetry_number": 1}, "NiCpCl": {"spin": "triplet", "reacting_bonds": ["Ni–Cl 2.10 Å, order 1.02"], "charges_e": ["Ni +0.26"], "dipole_D": 4.03, "symmetry_number": 5}, "CpH": {"spin": "singlet", "reacting_bonds": ["H–C 1.11 Å, order 0.92"], "dipole_D": 0.49, "symmetry_number": 2}}, "reaction_enthalpy_at_298_K_kJ_mol": {"ωB97M-V": 8.1, "PW6B95-D3(BJ)": 11.9, "PBE0-D3(BJ)": 5.9, "r²SCAN-D4": 14.9, "range": "9.0 kJ/mol, 88% of their mean size", "signs": "agree"}, "of_which_zero_point_kJ_mol": 10.0, "reaction_entropy_at_298_K_J_mol_K": 39.6, "ωB97M-V_reaction_free_energy_at_1_bar_kJ_mol": {"100 °C": -6.6, "200 °C": -10.1, "300 °C": -13.3, "400 °C": -16.4}, "paths": [{"whole_spin": "triplet", "tries": 184, "path": "The lowest found. A lower one may exist.", "stages": [{"saddle_between": "the reactants' complex and the products' complex, by descents on the potential, whose saddle is like this one", "imaginary_mode_cm-1": "234i", "enthalpy_over_the_free_reactants_at_298_K_kJ_mol": {"ωB97M-V": 53.9, "PW6B95-D3(BJ)": 53.2, "PBE0-D3(BJ)": 34.4, "r²SCAN-D4": 31.9, "range": "22.0 kJ/mol, 51% of their mean size", "signs": "agree"}, "of_which_zero_point_kJ_mol": -2.7, "entropy_at_298_K_J_mol_K": -128.2, "parting": ["Ni–C 2.24 Å, order 0.36; summed over that group's 5 donor atoms, 0.97", "H–Cl 1.44 Å, order 0.63"], "forming": ["Ni–Cl 2.39 Å, order 0.44", "H–C 1.58 Å, order 0.26"], "charge_on_the_first_reactants_atoms_e": 0.01, "spin_on_them": 1.94, "structure_Å": "Ni 0.00 0.00 0.00; C -1.88 -2.24 -0.46; H -2.32 -2.46 -1.43; C -1.05 -3.13 0.30; H -0.88 -4.19 0.07; C -0.69 -2.46 1.50; H -0.06 -2.87 2.29; C -1.22 -1.16 1.47; H -1.21 -0.46 2.30; C -1.97 -1.03 0.24; H -2.63 -0.20 -0.02; C 1.46 1.51 -0.65; H 2.37 1.22 -1.18; C 0.20 1.79 -1.26; H -0.01 1.78 -2.33; C -0.73 2.10 -0.22; H -1.78 2.35 -0.35; C -0.05 1.98 1.02; H -0.49 2.13 2.01; C 1.30 1.60 0.76; H 2.08 1.42 1.50; Cl 1.30 -1.75 -0.98; H 0.24 -2.55 -0.42"}], "lowest_complexes_found": [{"what": "the products' complex", "enthalpy_over_the_free_reactants_at_298_K_kJ_mol": {"ωB97M-V": -27.0, "PW6B95-D3(BJ)": -18.6, "PBE0-D3(BJ)": -27.1, "r²SCAN-D4": -21.6, "range": "8.5 kJ/mol, 36% of their mean size", "signs": "agree"}, "entropy_at_298_K_J_mol_K": -106.5, "parting": ["Ni–C 2.48 Å, order 0.21; summed over that group's 5 donor atoms, 0.41", "H–Cl 4.96 Å, order 0.00"], "forming": ["Ni–Cl 2.18 Å, order 0.88", "H–C 1.10 Å, order 0.91"], "charge_on_the_first_reactants_atoms_e": 0.3, "spin_on_them": 1.89}]}], "rates": {"°C": [100, 200, 300, 400], "log10_rate_constant_cm3_per_molecule_and_s": {"ωB97M-V": [-20.7, -18.9, -17.8, -16.9], "PW6B95-D3(BJ)": [-20.6, -18.9, -17.7, -16.9], "PBE0-D3(BJ)": [-17.9, -16.8, -16.0, -15.4], "r²SCAN-D4": [-17.6, -16.5, -15.8, -15.2], "range": [3.1, 2.4, 2.0, 1.7]}, "ωB97M-V_log10_chance_per_collision": [-11.3, -9.6, -8.5, -7.7], "ωB97M-V_limited_at_300_°C_by": "a saddle", "ωB97M-V_tunnelling_factor_at_the_highest_saddle": [1.0, 1.0, 1.0, 1.0]}, "doubts": ["Some of these results are doubtful; see the notes after them."], "notes_on_the_results": {"doubts": ["On the potential the triplet saddle's descent towards the reactants stops in a strained form, about 67 kJ/mol over them. The way between the two wasn't sought, so the barrier may be higher."]}, "run_times": ["search over shapes, conformers and spins, with the learned potential OrbMol-v2, 4 runs (2 to 21 atoms): 10 to 137 s each on 4 vCPUs (AMD EPYC).", "ωB97X-D3(BJ) relaxations and vibrations, and single points in four functionals, in PySCF, 2 runs (12 to 21 atoms): 1,065 to 5,911 s each on 8 vCPUs (AMD EPYC, Intel Xeon).", "ωB97X-D3(BJ) relaxations and vibrations, and single points in four functionals, in PySCF, 2 runs (2 to 11 atoms): 8 to 154 s each on 4 vCPUs (AMD EPYC).", "search for a reaction's path, with the learned potential OrbMol-v2, 2 runs (23 atoms): 516 to 1,251 s each on 16 vCPUs (AMD EPYC, Intel Xeon).", "ωB97X-D3(BJ) saddle search and vibrations, and single points in four functionals, in PySCF (23 atoms): 5,471 s on 8 vCPUs (AMD EPYC).", "ωB97X-D3(BJ) relaxation of a complex, its vibrations, and single points in four functionals, in PySCF (23 atoms): 5,696 s on 8 vCPUs (AMD EPYC)."]}